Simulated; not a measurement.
{"material": "amorphous Si₈₇Al₁₃ oxynitride with 29% N", "family": "silicate, aluminate and oxynitride glasses", "design": {"Al": 13, "Mg": 0, "Sr": 0, "La": 0, "Y": 0, "Sc": 0, "Ta": 0, "Ti": 0, "nitrogen": 29}, "nominal_atomic_percent": {"Si": 32.34, "Al": 4.83, "O": 44.61, "N": 18.22}, "method": "One small cell of this glass, which a learned potential quenched from the melt. r²SCAN in the DFT code relaxed the atoms without spin, in a cell whose volume the potential had set, and HSE06 was run on the result. A gap lies between a cell's highest filled and lowest empty levels at Γ, so tail and defect states count. The formation energy is from the elements' crystals and O₂ and N₂ molecules, with no correction. The quench is many orders of magnitude faster than any real melt's, and the glass has no hydrogen or pores, so a deposited film may be denser or lighter. This composition may crystallise, unmix or lose nitrogen when it is really melted.", "check_against_measurements": "None of these values has been checked against measurements.", "atoms_in_the_cell": {"Al": 4, "N": 14, "O": 35, "Si": 25}, "shows_crystalline_order": false, "formation_energy_ev_per_atom": -2.285, "r2scan_gap_ev": 3.623, "hse06_gap_ev": 4.544, "relaxation": {"converged": true, "steps": 7, "energy_change_ev": -0.12, "largest_force_left_ev_per_angstrom": 0.065}, "structure_from_the_learned_potential": {"cubic_cell_side_angstrom": 10.021, "positions_angstrom": {"Al": [[7.998, 1.786, 6.929], [5.42, 7.516, 3.812], [0.285, 5.558, 3.701], [3.986, 8.294, 6.466]], "N": [[7.152, 5.114, 1.564], [2.108, 5.972, 3.641], [9.753, 2.351, 6.74], [2.311, 7.37, 6.437], [0.547, 5.26, 6.606], [9.578, 4.591, 2.312], [7.302, 1.213, 5.238], [8.284, 8.854, 8.535], [8.59, 6.334, 3.957], [7.485, 3.658, 3.969], [8.78, 9.284, 3.592], [3.955, 8.009, 4.631], [2.48, 1.995, 6.047], [1.097, 0.113, 2.121]], "O": [[1.154, 8.274, 4.142], [5.931, 5.878, 4.006], [0.443, 1.802, 0.102], [6.764, 8.501, 4.623], [5.735, 7.93, 2.148], [0.129, 3.751, 4.481], [2.859, 3.517, 3.553], [2.513, 1.051, 8.596], [9.173, 1.91, 2.529], [0.539, 9.926, 7.105], [4.915, 2.7, 4.904], [8.951, 8.106, 5.995], [0.593, 0.829, 4.65], [9.788, 4.754, 9.765], [2.011, 4.913, 1.266], [2.827, 1.928, 1.084], [6.812, 3.186, 6.759], [4.583, 2.409, 7.798], [5.238, 7.635, 7.47], [5.905, 3.764, 9.614], [2.06, 3.523, 9.099], [5.278, 6.256, 9.804], [4.109, 9.978, 6.844], [3.919, 9.672, 1.522], [7.534, 1.317, 8.507], [8.872, 6.901, 0.537], [6.189, 9.729, 0.178], [4.448, 4.828, 1.871], [8.626, 0.179, 0.747], [0.052, 7.38, 8.124], [6.258, 0.391, 2.781], [3.247, 1.019, 3.589], [5.274, 5.034, 7.47], [7.446, 6.28, 8.359], [1.975, 6.047, 8.89]], "Si": [[5.654, 3.566, 7.994], [1.991, 2.054, 9.724], [9.488, 8.77, 7.328], [2.948, 4.852, 2.605], [8.362, 7.884, 4.515], [3.498, 1.327, 7.322], [7.266, 5.307, 3.354], [7.279, 0.039, 4.01], [5.776, 6.385, 8.252], [0.905, 1.222, 6.166], [0.438, 9.609, 3.628], [1.367, 6.427, 7.425], [1.428, 4.833, 9.801], [9.852, 0.997, 1.343], [2.432, 7.329, 4.676], [5.643, 4.983, 0.744], [9.028, 3.32, 3.255], [2.77, 0.634, 2.09], [8.81, 5.285, 1.0], [5.53, 9.426, 1.635], [3.359, 2.327, 4.532], [7.614, 0.072, 9.504], [6.522, 2.725, 5.052], [8.563, 7.248, 9.017], [0.195, 3.808, 6.118]]}}, "structure_relaxed_by_dft": {"cubic_cell_side_angstrom": 10.021, "positions_angstrom": {"Al": [[7.989, 1.787, 6.929], [5.407, 7.517, 3.793], [0.289, 5.586, 3.76], [4.015, 8.316, 6.446]], "N": [[7.143, 5.125, 1.567], [2.12, 5.981, 3.644], [9.762, 2.347, 6.763], [2.355, 7.36, 6.449], [0.577, 5.27, 6.524], [9.55, 4.634, 2.356], [7.302, 1.216, 5.235], [8.331, 8.854, 8.592], [8.579, 6.342, 4.002], [7.473, 3.666, 3.972], [8.78, 9.277, 3.587], [3.953, 8.053, 4.608], [2.477, 1.993, 6.03], [1.106, 0.105, 2.137]], "O": [[1.13, 8.257, 4.199], [5.919, 5.881, 4.007], [0.443, 1.75, 0.081], [6.763, 8.509, 4.612], [5.775, 7.923, 2.141], [0.117, 3.727, 4.493], [2.855, 3.506, 3.524], [2.52, 1.03, 8.567], [9.193, 1.931, 2.53], [0.557, 9.923, 7.12], [4.91, 2.694, 4.888], [8.921, 8.179, 6.009], [0.596, 0.805, 4.666], [9.758, 4.712, 9.782], [1.978, 4.847, 1.267], [2.828, 1.888, 1.057], [6.805, 3.183, 6.758], [4.561, 2.454, 7.792], [5.285, 7.676, 7.456], [5.884, 3.784, 9.611], [2.026, 3.495, 9.074], [5.273, 6.282, 9.79], [4.144, 10.015, 6.803], [3.929, 9.647, 1.534], [7.545, 1.308, 8.512], [8.898, 6.885, 0.553], [6.176, 9.711, 0.161], [4.432, 4.868, 1.86], [8.582, 0.208, 0.792], [0.04, 7.34, 8.086], [6.262, 0.389, 2.774], [3.255, 1.003, 3.585], [5.273, 5.073, 7.453], [7.449, 6.297, 8.38], [1.954, 6.001, 8.879]], "Si": [[5.633, 3.604, 7.996], [1.985, 2.026, 9.706], [9.504, 8.764, 7.355], [2.932, 4.858, 2.593], [8.345, 7.895, 4.529], [3.508, 1.337, 7.304], [7.268, 5.322, 3.367], [7.28, 0.037, 3.998], [5.779, 6.417, 8.245], [0.9, 1.216, 6.173], [0.436, 9.588, 3.638], [1.393, 6.414, 7.405], [1.395, 4.795, 9.799], [9.855, 0.985, 1.358], [2.454, 7.333, 4.677], [5.634, 5.019, 0.74], [9.023, 3.332, 3.267], [2.786, 0.619, 2.084], [8.791, 5.276, 1.011], [5.539, 9.409, 1.631], [3.355, 2.324, 4.503], [7.608, 0.068, 9.524], [6.515, 2.727, 5.046], [8.585, 7.233, 9.039], [0.23, 3.791, 6.127]]}}, "run_times": ["a learned potential's quench at 7 K/ps in LAMMPS, 4 melts to a run, 4 runs (401 to 403 atoms): 3,925 to 4,078 s each on 4 vCPUs (AMD EPYC).", "a learned potential's quench of 6 small cells in LAMMPS (78 atoms): 218 s on 4 vCPUs (AMD EPYC).", "r²SCAN relaxation, 6 runs (78 to 81 atoms): 12 to 61 s each on 16 vCPUs (AMD EPYC, Intel Xeon).", "r²SCAN single point, 6 runs (78 to 81 atoms): 5 to 15 s each on 16 vCPUs (AMD EPYC, Intel Xeon).", "HSE06 single point, 6 runs (78 to 81 atoms): 11 to 30 s each on 16 vCPUs (AMD EPYC, Intel Xeon)."]}